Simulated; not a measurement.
{"series": "A film of polar (Pca2₁) Hf₀.₅Zr₀.₅O₂ (001), 8 cation planes thick, at the polar bulk's lattice, between Si-ended WSi₂(001) electrodes, polarised upwards, with one O moved from the film's outermost layer into the electrode", "what_changes": "the defect's depth, from the bottom", "about": "These values are gathered from the members' own records, and the series may have further members that aren't given here. A pair of members is compared in the methods that have both. The methods disagree on it if two put it in opposite orders, each by more than any stated margin, and it's otherwise too close to tell if one is within that margin. Signs are counted likewise. A percentage is null where the mean size is within the margin. Agreement between methods doesn't show that they're right.", "quantities": [{"quantity": "the energy to make the defect, in eV", "methods_and_checks": ["Each is a shorted, periodic stack at 0 K, relaxed in r²SCAN+rVV10 in VASP from one domain, with interfaces that the learned potential PET-MAD proposed. The other methods are single points on that structure. The electrodes are strained onto the film, by amounts and in cells that can differ between members. An alloy is one ordered arrangement. A stack with an electrode of pure Fe, Co or Ni has collinear spin, and any other has no spin, even if it's magnetic. A defect can trade electrons with the electrodes, and a charged one is then a sheet of charge, which can cost more than a dilute one would. Against measurements of which electrode takes more oxygen from Hf₀.₅Zr₀.₅O₂, three of four pairs are in the right order, which just misses our mark. TiN rightly comes before RuO₂, Mo and Pt, but W wrongly comes after Pt, by 0.3 eV (9%). Faces of nearly the same energy can have very different barriers, and the search can miss a lower one. Between HfO₂, Hf₀.₅Zr₀.₅O₂ and ZrO₂ on one electrode, beyond the usual shift between those films, 30% of the barriers differed by over 0.25 eV (14% of their mean), and the worst by 2.5 eV, which can reverse the change on switching. So such a difference may come from the face that was found, and not from the film or electrode."], "members": [{"member": "at the bottom face", "note": "There is one in 53 Å², and the emptied site is -1.9 Å above the bottom cation plane and the atom is -4.9 Å above the bottom cation plane. It has doubts on a distorted electrode.", "r²SCAN+rVV10": 3.82, "PBEsol": 3.47, "LDA": 3.38, "RPBE": 3.53}, {"member": "at the top face", "note": "There is one in 53 Å², and the emptied site is 17.7 Å above the bottom cation plane and the atom is 22.3 Å above the bottom cation plane.", "r²SCAN+rVV10": 4.44, "PBEsol": 4.02, "LDA": 3.86, "RPBE": 4.33}], "agreement": {"margin": 0.05, "all methods": {"on_each_member's_sign": {"agree": 2, "disagree": 0}, "on_each_pair's_order": {"agree": 1, "disagree": 0}}, "PBEsol against r²SCAN+rVV10": {"on_each_member's_sign": {"agree": 2, "disagree": 0}, "on_each_pair's_order": {"agree": 1, "disagree": 0}, "mean_difference": -0.385, "mean_absolute_difference_as_percent_of_the_mean_size": 9.3, "mean_absolute_difference_in_changes_between_members_as_percent_of_their_mean_size": 11.3}, "LDA against r²SCAN+rVV10": {"on_each_member's_sign": {"agree": 2, "disagree": 0}, "on_each_pair's_order": {"agree": 1, "disagree": 0}, "mean_difference": -0.51, "mean_absolute_difference_as_percent_of_the_mean_size": 12.3, "mean_absolute_difference_in_changes_between_members_as_percent_of_their_mean_size": 22.6}, "RPBE against r²SCAN+rVV10": {"on_each_member's_sign": {"agree": 2, "disagree": 0}, "on_each_pair's_order": {"agree": 1, "disagree": 0}, "mean_difference": -0.2, "mean_absolute_difference_as_percent_of_the_mean_size": 4.8, "mean_absolute_difference_in_changes_between_members_as_percent_of_their_mean_size": 29.0}}}]}